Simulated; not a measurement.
{"material": "P6₃/mmc Dy(0001) on R-3m LaCuO₂(01-12)", "family": "metals on semiconductors and insulators", "design": {"substrate": "LaCuO2", "film": "Dy", "fit": 1}, "method": "One abrupt interface between two stoichiometric slabs in vacuum, at 0 K, with the film strained to the substrate. Indices are on the axes of each space group's standard setting. Each crystal was relaxed beforehand in r²SCAN+rVV10 in VASP. The learned potential PET-MAD ranked its faces and endings, and with D3 chose the arrangement, and but for magnetic metals and some other magnets set the film's thinning and inner displacements and each slab's far face, which DFT holds as they are. r²SCAN+rVV10 in our DFT code (PAW, 480 eV, dipole correction) relaxed up to 6 Å on each side of the interface, and the same atoms of each slab alone, for up to three pairs of endings. The values are those of the pair with the highest work of separation less the cost of its two cuts, which is the potential's less what the bare slabs gain in DFT. Band edges are those of the unstrained bulk crystals in HSE06, plus any spin–orbit shift from r²SCAN in VASP, lined up by the atoms' potentials in each slab's middle, and followed to the interface along any field there.", "check_against_measurements": {"summary": "The barriers were compared with published measurements on 249 pairs, whatever face was measured and with a pair's two barriers related by its measured gap, and were 0.45 eV off for electrons and 0.53 for holes (root mean square), with the largest misses on wide gaps. Their differences between two substrates under one metal beat predicting none, though for electrons only narrowly without the gaps of over 5 eV, but those between two metals on one substrate didn't: they were 0.44 eV off against 0.38, though 70% of those measured at 0.2 eV or more had the right sign. The works were compared with those of 62 pairs, mostly from liquid drops on ceramics or glass and then raised by 28% (the median by which the solid metals' calculated surface energies exceed their liquids' measured surface tensions), and were 0.76 J/m² too high on average, most of all on nitrides, SiC and diamond, and their differences were worse than predicting none (1.04 against 0.54 J/m²). The dipole is unchecked. Where two metals' barriers were calculated to differ by 0.65 eV or more, the measured difference was typically a third of that, so a ranking of metals is the calculation's, and may not hold in real contacts. The 25 electron barriers that were calculated at 0.6 eV or less, with 1.5 eV or more for holes, were 0.5 eV too low on average. About a fifth of the library was added after this comparison: most of its magnets, ordered alloys and semimetals, every crystal of over 24 atoms, and those with Pr, Nd or a noble gas. Eleven electron barriers with those metals, seven of them Cr's, were then 0.77 eV off, or 0.43 without Cr on BN, which was 2.2 eV too low. Three more were stopped unfinished.", "properties": {"electron barrier": {"bar": "missed, with an error in a change of substrate of 0.63 eV, against a bar of 0.40 and 1.31 for predicting no change", "least_change_taken_as_resolved": "0.65 eV"}, "hole barrier": {"bar": "missed, with an error in a change of substrate of 0.80 eV, against a bar of 0.40 and 1.71 for predicting no change", "least_change_taken_as_resolved": "0.8 eV"}}, "failed": {"a barrier's change between two metals on one substrate": "an error of 0.44 eV, against a bar of 0.40 and 0.38 for predicting no change", "work of separation": "an error in a change of 1.04 J/m², against a bar of 0.45 and 0.54 for predicting no change"}}, "known_limit": "Against measurements of liquid metals on crystals with a gap, this method's works of separation did worse than predicting no change. They are those of ideal, clean faces, and can be many times the measured ones, above all on diamond, SiC and nitrides. Where our DFT code holds a lanthanide's 4f shell in the core, it uses pslibrary's PAW files with an added f projector. That projector was set by agreement with VASP, so a repeat in VASP isn't wholly independent. Our DFT code often warns that a k-mesh, which is shifted off Γ, lacks the crystal's symmetry. For 107 bulk crystals with that warning, the HSE06 gaps were within 0.1 eV of VASP's. Its effect on the slabs is untested.", "warnings": ["The 4f electrons of Dy are held in the core, as for a trivalent atom, by pslibrary's PAW files with an added f projector that was set by agreement with VASP.", "Nothing tests how far the two crystals would react in time, or whether this interface could be grown. Other faces, endings or oxygen contents can give very different values."], "caution": "Some of these results are doubtful; see the notes after them.", "substrate": {"formula": "LaCuO2", "space_group": "R-3m", "lattice_lengths_A": [3.832, 3.832, 16.906], "face": "(01-12)", "cells_in_the_ending": 1, "outer_planes_before_relaxing": "O, LaCu at 0.7 Å, O at 1.3 Å", "on_the_relaxed_bare_face": "each element's outermost atom lies at a depth of 0.0 Å for O, 0.5 Å for La and 0.6 Å for Cu", "hse06_gap_eV": 3.82, "r2scan_rvv10_gap_without_spin_orbit_coupling_eV": 2.72, "spin_orbit_coupling_included": true, "bare_ionisation_energy_eV": 5.32, "bare_electron_affinity_eV": 1.51}, "film": {"formula": "Dy", "space_group": "P6_3/mmc", "lattice_lengths_A": [3.62, 3.62, 5.563], "face": "(0001)", "cells_in_the_ending": 1, "outer_planes_before_relaxing": "Dy, Dy at 2.8 Å", "note": "The lattice lengths are the unstrained crystal's, and the bare levels the strained film's.", "bare_work_function_eV": 3.32}, "fit": "10 cells of Dy(0001) on 5 of LaCuO₂(01-12), with [14-50] along [4-3-11], in 116.0 Å² and 170 atoms; the film is strained by +2.7% and −0.5% in the plane and −0.8% along its normal", "values": {"electron_barrier_eV": 0.99, "hole_barrier_eV": 2.83, "work_of_separation_J_per_m2": 2.24, "shortest_distance_across_A": 2.13, "interface_dipole_eV": 0.83}, "standard_errors": {}, "definitions": {"electron_barrier_eV": "The substrate's conduction edge less the Fermi level.", "hole_barrier_eV": "The Fermi level less the substrate's valence edge.", "work_of_separation_J_per_m2": "The energy to part the interface into two relaxed slabs, with the film still strained.", "shortest_distance_across_A": "The shortest distance between an atom of the substrate and one of the film.", "interface_dipole_eV": "How far joining raises the film's levels against the substrate's, from where a common vacuum level puts them."}, "search": ["the learned potential PET-MAD, with D3's dispersion, relaxed 32 placings, and has a work of separation of 2.20 J/m² for this one", "LaCuO₂ ends, before relaxing and in one cell of its face, in O, LaCu at 0.7 Å, O at 1.3 Å", "Dy ends, before relaxing and in one cell of its face, in Dy, Dy at 2.8 Å", "the potential has no spin, and was given Y in place of Dy"], "other_endings": [], "bonding": "shortest distance across 2.13 Å (Dy–O, the film's atom first); contacts within 1.17 times their covalent radii and 0.7 Å of both atoms' shortest: Dy–O 11.2 per nm² at 2.13–2.39 Å, Dy–Cu 7.8 per nm² at 2.72–3.09 Å", "structure": {"cell_A": [[-7.664, 6.054, 0.0], [-3.832, -12.108, 0.0], [0.0, 0.0, 43.2]], "symbols": "O La Cu O O La Cu O O La Cu O O La Cu O O La Cu O O La Cu O O La Cu O O La Cu O O La Cu O O La Cu O O La Cu O O La Cu O O La Cu O O La Cu O O La Cu O O La Cu O O La Cu O O La Cu O O La Cu O O La Cu O O La Cu O O La Cu O O La Cu O O La Cu O O La Cu O O La Cu O O La Cu O O La Cu O O La Cu O O La Cu O Dy Dy Dy Dy Dy Dy Dy Dy Dy Dy Dy Dy Dy Dy Dy Dy Dy Dy Dy Dy Dy Dy Dy Dy Dy Dy Dy Dy Dy Dy Dy Dy Dy Dy Dy Dy Dy Dy Dy Dy Dy Dy Dy Dy Dy Dy Dy Dy Dy Dy", "substrate_atoms": 120, "positions_from_the_learned_potential_A": [[-7.66, -1.4, 6.52], [-5.74, -0.2, 7.0], [-7.66, -3.09, 7.09], [-3.83, -4.81, 7.59], [-5.74, -0.2, 9.35], [-7.66, -4.87, 9.99], [-5.74, -1.87, 10.02], [-5.75, -3.55, 10.66], [-7.66, -4.99, 12.43], [-5.75, -3.64, 13.08], [-7.66, -0.61, 13.08], [-3.83, -2.29, 13.74], [-5.75, -3.78, 15.52], [-7.66, -2.43, 16.17], [-5.75, -5.45, 16.17], [-5.75, -1.07, 16.83], [-7.74, -2.53, 18.63], [-5.8, -1.27, 19.23], [-7.66, -4.21, 19.23], [-3.84, -5.8, 19.9], [-5.87, -1.23, 21.72], [-7.64, -5.91, 22.2], [-6.03, -2.52, 23.23], [-4.86, -6.19, 24.43], [-7.66, 4.65, 6.52], [-9.58, -6.26, 7.0], [-7.66, 2.96, 7.09], [-3.83, 1.24, 7.59], [-9.57, -6.25, 9.35], [-7.66, 1.18, 9.99], [-5.74, 4.19, 10.02], [-5.75, 2.51, 10.66], [-7.66, 1.06, 12.43], [-5.75, 2.42, 13.08], [-7.66, 5.44, 13.08], [-7.66, -8.34, 13.74], [-5.75, 2.28, 15.52], [-7.66, 3.63, 16.17], [-5.75, 0.6, 16.17], [-9.58, -7.13, 16.83], [-7.63, 3.59, 18.61], [-9.57, -7.17, 19.24], [-7.61, 1.9, 19.17], [-3.94, 0.13, 19.82], [-9.67, -6.59, 21.69], [-7.55, 0.47, 22.18], [-4.19, 3.02, 23.28], [-5.52, 1.38, 23.29], [-3.83, -1.4, 6.52], [-1.91, -0.2, 7.0], [-3.83, -3.09, 7.09], [-7.66, 1.24, 7.59], [-1.91, -0.2, 9.35], [-3.83, -4.87, 9.99], [-1.91, -1.87, 10.02], [-1.92, -3.55, 10.66], [-3.83, -4.99, 12.43], [-1.92, -3.64, 13.08], [-3.83, -0.61, 13.08], [-7.66, 3.77, 13.74], [-1.92, -3.78, 15.52], [-3.83, -2.43, 16.17], [-1.92, -5.45, 16.17], [-1.92, -1.07, 16.83], [-3.85, -2.5, 18.57], [-1.94, -1.17, 19.18], [-3.84, -4.17, 19.17], [-7.6, 0.23, 19.83], [-1.85, -1.07, 21.57], [-3.65, -5.36, 22.21], [-1.92, -1.96, 23.35], [-1.6, -4.21, 23.26], [-7.66, -7.46, 6.52], [-5.74, -6.26, 7.0], [-3.83, 2.96, 7.09], [-3.83, -10.87, 7.59], [-5.74, -6.25, 9.35], [-3.83, 1.18, 9.99], [-5.74, -7.92, 10.02], [-5.75, -9.6, 10.66], [-3.83, 1.06, 12.43], [-5.75, -9.69, 13.08], [-7.66, -6.67, 13.08], [-3.83, -8.34, 13.74], [-5.75, -9.83, 15.52], [-7.66, -8.48, 16.17], [-1.92, 0.6, 16.17], [-5.75, -7.13, 16.83], [-7.67, -8.56, 18.63], [-5.7, -7.29, 19.32], [-3.8, 1.88, 19.32], [-3.88, -11.89, 19.69], [-5.5, -6.94, 21.91], [-3.94, -0.05, 22.15], [-6.46, -9.56, 21.43], [-4.27, -10.37, 24.17], [-3.83, -7.46, 6.52], [-9.58, -0.2, 7.0], [-3.83, -9.14, 7.09], [-7.66, -4.81, 7.59], [-9.57, -0.2, 9.35], [-3.83, -10.93, 9.99], [-9.58, -1.87, 10.02], [-9.58, -3.55, 10.66], [-3.83, -11.04, 12.43], [-9.58, -3.64, 13.08], [-3.83, -6.67, 13.08], [-7.66, -2.29, 13.74], [-9.58, -3.78, 15.52], [-3.83, -8.48, 16.17], [-9.58, -5.45, 16.17], [-9.58, -1.07, 16.83], [-3.78, -8.49, 18.63], [-9.57, -1.09, 19.28], [-3.88, -10.18, 19.15], [-7.56, -5.89, 19.88], [-9.56, -0.7, 21.73], [-3.99, -11.7, 22.02], [-9.51, -1.69, 23.44], [-8.46, -5.45, 24.56], [-3.25, -6.12, 36.68], [-5.33, -6.5, 33.97], [-3.25, -6.1, 31.12], [-5.36, -6.54, 28.39], [-3.11, -6.36, 25.7], [-7.47, -1.27, 36.68], [-9.55, -1.66, 33.97], [-7.47, -1.26, 31.12], [-9.49, -1.79, 28.38], [-7.46, -1.48, 25.54], [-10.15, -3.69, 36.68], [-4.57, -10.14, 33.97], [-10.15, -3.68, 31.12], [-4.54, -10.08, 28.29], [-10.0, -3.91, 25.16], [-1.34, -0.06, 36.68], [-3.42, -0.45, 33.97], [-1.34, -0.05, 31.12], [-3.43, -0.42, 28.28], [-1.43, 0.12, 25.4], [-4.02, -2.48, 36.68], [-6.1, -2.87, 33.97], [-4.02, -2.47, 31.12], [-6.06, -2.91, 28.29], [-4.03, -2.28, 25.4], [-6.7, -4.91, 36.68], [-8.78, -5.29, 33.97], [-6.7, -4.89, 31.12], [-8.76, -5.29, 28.33], [-6.41, -4.91, 25.32], [-9.38, -7.33, 36.68], [-7.63, 4.39, 33.97], [-9.38, -7.31, 31.12], [-7.59, 4.45, 28.16], [-9.17, -7.36, 25.36], [-8.23, 2.36, 36.68], [-2.65, -4.08, 33.97], [-8.23, 2.37, 31.12], [-2.68, -4.05, 28.24], [-8.53, 2.39, 25.22], [-5.94, -8.54, 36.68], [-4.18, 3.18, 33.97], [-5.93, -8.52, 31.12], [-4.15, 3.21, 28.28], [-5.29, -8.34, 23.67], [-4.79, 1.15, 36.68], [-6.87, 0.76, 33.97], [-4.78, 1.16, 31.12], [-6.94, 0.78, 28.19], [-5.01, 1.23, 25.36]], "relaxed_positions_A": [[-7.66, -1.4, 6.52], [-5.74, -0.2, 7.0], [-7.66, -3.09, 7.09], [-3.83, -4.81, 7.59], [-5.74, -0.2, 9.35], [-7.66, -4.87, 9.99], [-5.74, -1.87, 10.02], [-5.75, -3.55, 10.66], [-7.66, -4.99, 12.43], [-5.75, -3.64, 13.08], [-7.66, -0.61, 13.08], [-3.83, -2.29, 13.74], [-5.75, -3.78, 15.52], [-7.66, -2.43, 16.17], [-5.75, -5.45, 16.17], [-5.75, -1.07, 16.83], [-7.73, -2.61, 18.61], [-5.8, -1.32, 19.27], [-7.62, -4.29, 19.21], [-3.89, -5.9, 19.88], [-5.92, -1.22, 21.69], [-7.66, -5.98, 22.22], [-6.16, -2.53, 23.28], [-4.92, -6.26, 24.5], [-7.66, 4.65, 6.52], [-9.58, -6.26, 7.0], [-7.66, 2.96, 7.09], [-3.83, 1.24, 7.59], [-9.57, -6.25, 9.35], [-7.66, 1.18, 9.99], [-5.74, 4.19, 10.02], [-5.75, 2.51, 10.66], [-7.66, 1.06, 12.43], [-5.75, 2.42, 13.08], [-7.66, 5.44, 13.08], [-7.66, -8.34, 13.74], [-5.75, 2.28, 15.52], [-7.66, 3.63, 16.17], [-5.75, 0.6, 16.17], [-9.58, -7.13, 16.83], [-7.63, 3.52, 18.61], [-9.58, -7.21, 19.27], [-7.63, 1.84, 19.18], [-3.93, 0.07, 19.81], [-9.68, -6.54, 21.64], [-7.58, 0.31, 22.25], [-4.36, 3.02, 23.3], [-5.62, 1.34, 23.36], [-3.83, -1.4, 6.52], [-1.91, -0.2, 7.0], [-3.83, -3.09, 7.09], [-7.66, 1.24, 7.59], [-1.91, -0.2, 9.35], [-3.83, -4.87, 9.99], [-1.91, -1.87, 10.02], [-1.92, -3.55, 10.66], [-3.83, -4.99, 12.43], [-1.92, -3.64, 13.08], [-3.83, -0.61, 13.08], [-7.66, 3.77, 13.74], [-1.92, -3.78, 15.52], [-3.83, -2.43, 16.17], [-1.92, -5.45, 16.17], [-1.92, -1.07, 16.83], [-3.85, -2.6, 18.58], [-1.94, -1.24, 19.24], [-3.87, -4.27, 19.18], [-7.62, 0.18, 19.84], [-1.85, -1.03, 21.64], [-3.75, -5.69, 22.23], [-1.89, -1.76, 23.48], [-1.72, -5.13, 24.03], [-7.66, -7.46, 6.52], [-5.74, -6.26, 7.0], [-3.83, 2.96, 7.09], [-3.83, -10.87, 7.59], [-5.74, -6.25, 9.35], [-3.83, 1.18, 9.99], [-5.74, -7.92, 10.02], [-5.75, -9.6, 10.66], [-3.83, 1.06, 12.43], [-5.75, -9.69, 13.08], [-7.66, -6.67, 13.08], [-3.83, -8.34, 13.74], [-5.75, -9.83, 15.52], [-7.66, -8.48, 16.17], [-1.92, 0.6, 16.17], [-5.75, -7.13, 16.83], [-7.69, -8.63, 18.61], [-5.72, -7.41, 19.33], [-3.78, 1.84, 19.38], [-3.9, -11.95, 19.67], [-5.56, -7.14, 21.97], [-3.98, -0.04, 22.17], [-6.51, -9.45, 21.57], [-4.31, -10.39, 24.33], [-3.83, -7.46, 6.52], [-9.58, -0.2, 7.0], [-3.83, -9.14, 7.09], [-7.66, -4.81, 7.59], [-9.57, -0.2, 9.35], [-3.83, -10.93, 9.99], [-9.58, -1.87, 10.02], [-9.58, -3.55, 10.66], [-3.83, -11.04, 12.43], [-9.58, -3.64, 13.08], [-3.83, -6.67, 13.08], [-7.66, -2.29, 13.74], [-9.58, -3.78, 15.52], [-3.83, -8.48, 16.17], [-9.58, -5.45, 16.17], [-9.58, -1.07, 16.83], [-3.77, -8.57, 18.58], [-9.57, -1.17, 19.28], [-3.88, -10.26, 19.1], [-7.52, -5.95, 19.87], [-9.56, -0.86, 21.67], [-4.0, -11.65, 22.05], [-9.34, -1.97, 23.33], [-8.48, -5.48, 24.63], [-3.14, -6.17, 36.55], [-5.22, -6.56, 33.83], [-3.13, -6.16, 30.99], [-5.29, -6.58, 28.25], [-2.95, -6.25, 25.47], [-7.35, -1.33, 36.55], [-9.43, -1.72, 33.83], [-7.35, -1.31, 30.99], [-9.45, -1.79, 28.28], [-7.4, -1.49, 25.61], [-10.03, -3.75, 36.55], [-4.45, -10.19, 33.83], [-10.03, -3.73, 30.99], [-4.39, -10.1, 28.26], [-9.97, -3.9, 25.15], [-1.22, -0.12, 36.55], [-3.3, -0.5, 33.83], [-1.22, -0.1, 30.99], [-3.35, -0.49, 28.31], [-1.4, 0.09, 25.51], [-3.9, -2.54, 36.55], [-5.98, -2.93, 33.83], [-3.9, -2.52, 30.99], [-5.98, -2.96, 28.24], [-3.97, -2.32, 25.45], [-6.58, -4.96, 36.55], [-8.66, -5.35, 33.83], [-6.58, -4.95, 30.99], [-8.67, -5.31, 28.28], [-6.41, -4.85, 25.25], [-9.27, -7.38, 36.55], [-7.51, 4.34, 33.83], [-9.27, -7.37, 30.99], [-7.47, 4.38, 28.19], [-9.13, -7.38, 25.39], [-8.12, 2.3, 36.55], [-2.53, -4.14, 33.83], [-8.12, 2.32, 30.99], [-2.6, -4.11, 28.22], [-8.45, 2.45, 25.26], [-5.82, -8.59, 36.55], [-4.07, 3.13, 33.83], [-5.82, -8.58, 30.99], [-3.98, 3.1, 28.15], [-5.46, -8.44, 23.97], [-4.67, 1.09, 36.55], [-6.75, 0.71, 33.83], [-4.67, 1.11, 30.99], [-6.86, 0.74, 28.18], [-4.99, 1.12, 25.38]], "largest_force_eV_per_A": 0.066}, "notes_on_the_results": {"warnings": ["The joined cell has rearranged, moving an atom of O in LaCuO₂ by 2.3 Å and an atom of Dy in Dy by 1.6 Å, and another search could end elsewhere.", "The crystals have begun to react or mix, and the values include that. These atoms have lost at least half of their shortest bonds to their own crystal, and are bonded to the other: 5 Cu of LaCuO₂ (from O to Dy) and 5 O of LaCuO₂ (from Cu to Dy)."]}, "run_times": ["structure search with the learned potential PET-MAD and D3 (170 atoms): 344 s on 16 vCPUs (AMD EPYC).", "r²SCAN+rVV10 potentials and edges of a bulk crystal in our DFT code (4 atoms): 9 s on 16 vCPUs (Intel Xeon).", "HSE06 band edges of a bulk crystal in our DFT code (4 atoms): 7 s on 16 vCPUs (AMD EPYC).", "r²SCAN+rVV10 relaxation of a slab in our DFT code, 3 runs (50 to 170 atoms): 78 to 1,616 s each on 16 vCPUs (AMD EPYC).", "r²SCAN+rVV10 single point of a slab in our DFT code (170 atoms): 507 s on 60 vCPUs (AMD EPYC).", "r²SCAN+rVV10 single point of a slab in our DFT code, 2 runs (50 to 120 atoms): 308 to 312 s each on 16 vCPUs (AMD EPYC, Intel Xeon)."]}